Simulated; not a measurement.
{"material": "amorphous As₅₆Te₄₄", "family": "chalcogenide glasses", "design": {"Ge": 0, "As": 56, "Sb": 0, "Si": 0, "Ga": 0, "chalcogens": {"Te": 100}}, "nominal_atomic_percent": {"As": 56, "Te": 44.0}, "method": "One small cell of this glass, which a learned potential quenched from the melt. r²SCAN-D3 in the DFT code relaxed the atoms without spin, in a cell whose volume the potential had set, and HSE06 was run on the result. A gap lies between a cell's highest filled and lowest empty levels at Γ. The gap without tail states leaves about four orbitals per hundred atoms out of each band. The formation energy is from the elements' crystals, with no correction. The quench is many orders of magnitude faster than any real melt's, and the glass has no hydrogen or pores, so a deposited film may be denser or lighter. This composition may crystallise or unmix when it is really melted. In tests r²SCAN-D3 lowered the potential's resting cells by 20 to 75 meV/atom, so the potential's structures are approximate.", "check_against_measurements": "None of these values has been checked against measurements.", "atoms_in_the_cell": {"As": 44, "Te": 35}, "shows_crystalline_order": false, "formation_energy_ev_per_atom": 0.122, "r2scan_gap_ev": 0.611, "r2scan_gap_without_tail_states_ev": 1.011, "hse06_gap_ev": 0.903, "hse06_gap_without_tail_states_ev": 1.339, "relaxation": {"converged": true, "steps": 13, "energy_change_ev": -2.144, "largest_force_left_ev_per_angstrom": 0.051}, "structure_from_the_learned_potential": {"cubic_cell_side_angstrom": 13.476, "positions_angstrom": {"As": [[7.908, 0.182, 10.831], [5.057, 2.614, 3.598], [10.708, 12.358, 3.339], [3.58, 4.73, 10.697], [8.762, 3.841, 6.871], [9.938, 3.656, 10.311], [0.91, 2.873, 13.231], [10.561, 5.126, 12.226], [4.214, 10.865, 1.126], [6.206, 9.849, 2.268], [11.453, 1.258, 8.428], [6.001, 7.499, 1.212], [4.065, 9.461, 6.792], [0.592, 5.421, 3.38], [6.146, 3.23, 9.331], [4.549, 1.565, 12.313], [1.437, 4.98, 11.943], [12.903, 12.847, 2.257], [12.793, 1.891, 10.47], [13.374, 11.719, 10.596], [4.6, 5.172, 0.705], [5.567, 5.519, 11.956], [5.522, 7.184, 9.015], [3.213, 10.461, 3.371], [10.77, 1.16, 4.352], [3.654, 5.68, 8.355], [0.996, 9.281, 3.137], [1.978, 7.167, 2.235], [12.039, 7.001, 11.475], [12.876, 1.733, 3.12], [10.236, 8.68, 11.725], [4.235, 9.336, 9.244], [5.234, 4.107, 7.182], [9.512, 2.286, 2.51], [6.549, 12.818, 3.422], [3.945, 2.352, 10.051], [0.256, 10.198, 8.614], [8.606, 5.27, 8.953], [11.61, 2.426, 1.095], [1.226, 0.314, 10.095], [4.564, 0.456, 2.398], [5.645, 8.055, 12.314], [2.147, 5.49, 5.314], [8.682, 6.764, 12.043]], "Te": [[11.575, 10.926, 5.35], [2.13, 0.45, 12.672], [13.348, 9.928, 0.85], [10.98, 12.372, 9.741], [13.229, 0.224, 6.72], [8.582, 7.075, 1.182], [10.371, 4.706, 3.238], [7.873, 13.287, 1.158], [6.447, 3.587, 1.552], [6.298, 7.694, 6.579], [1.091, 2.786, 6.397], [11.685, 0.026, 0.032], [2.6, 12.973, 3.855], [0.695, 7.351, 6.513], [5.36, 11.736, 6.36], [1.823, 8.388, 9.779], [3.755, 1.974, 6.557], [8.069, 11.556, 6.878], [7.292, 1.03, 8.414], [9.127, 9.545, 5.246], [12.24, 7.157, 4.522], [5.509, 12.754, 11.505], [8.27, 2.54, 12.024], [8.224, 10.542, 0.748], [11.409, 3.751, 6.822], [7.16, 1.53, 4.805], [9.78, 9.107, 9.194], [1.957, 11.448, 7.087], [8.33, 5.597, 4.941], [3.96, 6.963, 3.966], [10.736, 6.668, 8.233], [2.167, 3.303, 1.995], [3.265, 8.933, 13.012], [0.287, 4.217, 9.709], [12.553, 7.22, 0.575]]}}, "structure_relaxed_by_dft": {"cubic_cell_side_angstrom": 13.476, "positions_angstrom": {"As": [[7.93, 13.469, 10.724], [5.033, 2.629, 3.861], [10.468, 12.183, 3.353], [3.811, 4.699, 10.867], [9.054, 3.884, 6.835], [9.86, 3.786, 10.298], [1.066, 2.849, 13.423], [10.619, 5.182, 12.23], [4.318, 10.924, 0.896], [6.315, 10.012, 2.062], [11.307, 1.876, 8.616], [6.154, 7.664, 1.315], [3.798, 9.472, 6.528], [0.326, 5.547, 3.297], [6.344, 3.267, 9.351], [4.695, 1.419, 12.448], [1.654, 4.881, 12.098], [12.648, 12.516, 2.208], [12.876, 1.916, 10.54], [13.324, 11.85, 10.358], [4.461, 5.266, 1.125], [5.678, 5.448, 12.29], [5.476, 7.333, 9.025], [3.313, 10.347, 3.105], [10.682, 1.054, 4.193], [3.688, 5.646, 8.514], [1.038, 9.281, 3.071], [1.858, 7.123, 2.085], [12.128, 6.871, 11.205], [12.795, 1.498, 2.891], [10.602, 8.738, 11.858], [4.098, 9.469, 8.992], [5.197, 4.065, 7.295], [9.429, 2.173, 2.377], [6.719, 12.866, 3.432], [4.199, 2.372, 10.215], [0.109, 10.126, 8.543], [8.613, 5.379, 8.783], [11.462, 2.213, 0.889], [1.073, 0.362, 9.471], [4.653, 0.549, 2.516], [5.825, 7.984, 12.331], [1.865, 5.555, 5.305], [8.914, 7.002, 12.29]], "Te": [[11.287, 10.998, 5.533], [2.141, 0.615, 12.576], [13.194, 9.862, 0.882], [11.015, 12.516, 9.32], [13.116, 0.43, 7.153], [8.756, 7.311, 1.411], [10.511, 4.437, 3.306], [7.759, 13.336, 1.003], [6.427, 3.71, 1.734], [6.253, 7.499, 6.559], [1.114, 2.765, 6.254], [11.692, 13.263, 13.333], [2.65, 12.839, 3.811], [0.324, 7.379, 6.477], [5.199, 11.715, 6.137], [1.77, 8.413, 9.625], [3.763, 1.855, 6.738], [7.541, 11.238, 7.458], [7.39, 1.042, 8.358], [8.989, 9.443, 5.882], [12.083, 7.367, 4.253], [5.383, 12.698, 11.25], [8.383, 2.292, 11.998], [8.488, 10.572, 0.695], [11.715, 4.182, 6.932], [7.28, 1.568, 4.804], [9.54, 9.084, 9.501], [1.751, 11.302, 6.844], [8.413, 5.46, 4.852], [3.818, 6.7, 3.93], [10.858, 6.846, 8.424], [2.477, 3.419, 2.039], [3.439, 8.886, 12.954], [0.397, 4.276, 9.901], [12.607, 7.104, 0.545]]}}, "run_times": ["a learned potential's quench at 0.5 K/ps in LAMMPS, 4 melts to a run, 4 runs (400 atoms): 4,538 to 5,617 s each on 4 vCPUs (AMD EPYC, Intel Xeon).", "a learned potential's quench of 6 small cells in LAMMPS (79 atoms): 221 s on 4 vCPUs (AMD EPYC).", "r²SCAN-D3 relaxation, 6 runs (79 to 82 atoms): 166 to 471 s each on 16 vCPUs (AMD EPYC, Intel Xeon).", "r²SCAN-D3 single point, 6 runs (79 to 82 atoms): 13 to 16 s each on 16 vCPUs (Intel Xeon).", "HSE06 single point, 6 runs (79 to 82 atoms): 32 to 112 s each on 16 vCPUs (Intel Xeon)."]}